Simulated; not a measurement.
{"formula": "Fr2S3", "space_group": "Cmc2_1", "property": "Bader charges", "method": {"name": "r²SCAN+rVV10, with Bader's analysis of the density", "program": "our DFT code", "known_error": "In our tests on over 100 crystals, our DFT code's and VASP's mean charges of an element differed by 0.01 e in the median, and by about 0.3 e at most, in perchlorates, where our DFT code's match a calculation with all the electrons."}, "notes": ["Sites are numbered by element in the order of the structure's list, and are given only where an element's atoms differ by 0.05 e or more.", "A Bader charge is not an oxidation state: in a salt it's usually smaller, and in an alloy it also counts how the atoms share the space.", "Our own script averages the atoms' charges, and gives any maximum of the density on a bond between two like atoms of a non-metal or metalloid to those atoms.", "The values leave out spin–orbit coupling.", "The remaining notes are on the crystal's structure and ground state.", "Nearly all the compounds of Fr from which the hull is built are copies of like elements' compounds, so a missing competing phase is likelier than usual.", "The gap in r²SCAN+rVV10 is typically 20 to 30% too narrow, by our tests."], "structure": {"cell": {"a": 7.681, "b": 11.291, "c": 8.092}, "sites": [["Fr", "4a", 0, 0.0686, 0], ["Fr", "4a", 0, 0.3998, 0.2241], ["S", "4a", 0, 0.2924, 0.6951], ["S", "8b", 0.2189, 0.3321, 0.8377]], "relaxed_in": "r²SCAN+rVV10", "starting_structure": "a guess, made by putting other elements into another crystal's structure, with its cell estimated from like compounds, by learned potentials and a fit to DFT's volumes"}, "values": {"mean_charges_e": {"Fr": 0.81, "S": -0.54}, "charges_of_unlike_sites_e": {"S1": -0.21, "S2": -0.7}, "mean_basin_volumes_Å3": {"Fr": 41.9, "S": 30.5}}, "ground_state": {"method": "r²SCAN+rVV10", "program": "our DFT code", "energy_above_hull_meV_per_atom": 0, "magnetic_order": "none"}, "run_times": {"this_property": ["Our DFT code, r²SCAN+rVV10 single point with Bader charges (10 atoms, 128 k-points): 67 s on 4 vCPUs (Intel Xeon)."]}}